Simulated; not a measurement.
{"formula": "In2ZrS3", "space_group": "P2_1/m", "property": "Bader charges", "method": {"name": "r²SCAN+rVV10, with Bader's analysis of the density", "program": "our DFT code", "known_error": "In our tests on over 100 crystals, our DFT code's and VASP's mean charges of an element differed by 0.01 e in the median, and by about 0.3 e at most, in perchlorates, where our DFT code's match a calculation with all the electrons."}, "notes": ["Sites are numbered by element in the order of the structure's list, and are given only where an element's atoms differ by 0.05 e or more.", "A Bader charge is not an oxidation state: in a salt it's usually smaller, and in an alloy it also counts how the atoms share the space.", "Our own script averages the atoms' charges, and gives any maximum of the density on a bond between two like atoms of a non-metal or metalloid to those atoms."], "caution": "The crystal's structure or ground state is in some doubt; see the notes after the results.", "structure": {"cell": {"a": 8.875, "b": 3.709, "c": 9.068, "beta": 99.95}, "sites": [["In", "2e", -0.0043, 0.25, 0.1807], ["In", "2e", 0.751, 0.25, 0.5501], ["Zr", "2e", 0.4094, 0.25, 0.8257], ["S", "2e", 0.1516, 0.25, 0.6613], ["S", "2e", 0.4959, 0.25, 0.3281], ["S", "2e", 0.6767, 0.25, 0.0057]], "relaxed_in": "r²SCAN+rVV10", "starting_structure": "a guess, made by putting other elements into another crystal's structure, and relaxing or resizing it with learned potentials"}, "values": {"mean_charges_e": {"In": 0.66, "Zr": 2.16, "S": -1.16}, "charges_of_unlike_sites_e": {"In1": 0.62, "In2": 0.7, "S1": -1.13, "S2": -1.14, "S3": -1.21}, "mean_basin_volumes_Å3": {"In": 26.9, "Zr": 12.5, "S": 26.9}}, "ground_state": {"method": "r²SCAN+rVV10", "program": "our DFT code", "energy_above_hull_meV_per_atom": 32, "magnetic_order": "none"}, "notes_on_the_results": {"notes": ["The remaining notes are on the crystal's structure and ground state.", "The crystal's relaxation moved far from the starting structure.", "In r²SCAN+rVV10, a gap as narrow as this crystal's is often half the real one, or less."]}, "run_times": {"this_property": ["Our DFT code, r²SCAN+rVV10 single point with Bader charges (12 atoms, 150 k-points): 11 s on 16 vCPUs (AMD EPYC)."]}}